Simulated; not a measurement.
{"property": "nucleation of a metal on a surface: a small cluster, flat against heaped", "metal": "Ru", "atoms": 6, "substrate": "Ir(111)", "series": ["Ru clusters on Ir(111), by the number of atoms", "Clusters of 6 atoms on Ir(111), by the metal", "Clusters of 6 Ru atoms, by the substrate"], "slab": "The slab was cut from the bulk crystal, and its lowest 32 atoms are held. Its cell has 64 atoms.", "method": "Plane-wave PAW DFT, with a dipole correction, a 3×3 k-mesh and 0.15 eV of Gaussian smearing, from which the energies are extrapolated to none. r²SCAN+rVV10 (cutoff 570 eV) chose the structures. RPBE (420 eV) and PBEsol (420 eV) relaxed those again wherever they give a value, with no wider search. Each of these has its own lattice constant. In the DFT code each final energy had a search for lower electronic states with collinear spins, which doesn't try every magnetic order. There is no spin–orbit, zero-point or thermal term, and no vibrations were calculated. The free atom is in each method's lowest state, which needn't be the real atom's.", "search": "The learned potentials PET-MAD-S v1.6.0 and PET-OMat-S v1.0.0 (with D3) relaxed 240 random, grown and altered starts, and any that split or came within 4.3 Å of its periodic image was dropped. r²SCAN+rVV10 at 450 eV on a 2×2 k-mesh shifted off Γ began to relax 19 of their low structures, and went on with 4, of which 4 had the full settings. A potential also chose some of the relaxations' steps, but every structure here ends on DFT's own forces (at most 0.06 eV/Å, or 0.08 in the other relaxed methods).", "definitions": "A cluster is heaped if an atom sits on top of others, or stands over 1.2 Å above one and clearly further from the slab, so an upright one counts. Any other is called flat, and can be tilted, puckered or even three-dimensional. Either may be a saddle. One under which a bond of the slab has parted counts apart, as reacted. Reactions, alloying and defects weren't searched for. But for their difference, the energies are of the lower of flat and heaped, and a positive binding is a gain.", "known_errors": "This method missed our own marks against measurements. In r²SCAN+rVV10, dimers' binding on metals had a median error of 47% (0.09 eV; always guessing the measured median gives 34%), too strong in 6 of 14, with the right sign in 10 of 11 changes over 0.1 eV. Lone atoms' binding, nearly all on metals, had a median error of 26% (0.53 eV; always guessing the measured median gives 15%), too strong in 21 of 26, with the right sign in 48 of 62 changes over 0.1 eV. Whether the flat cluster of six is the lower gave the observed wetting in 50 of 59 pairs, and wrongly said 'wets' in 9 and 'does not wet' in 0, while guessing that metals alone are wetted gets 50. No nitride, silica or passivated face was among these. A search of twice the effort from another seed, on 25 random pairs of this sort, ended over 0.1 eV lower for 8 of 129 structures and as much higher for 1 (by at most 1.2 eV, or 11% of that one's binding against free atoms). It found 6 forms that the first hadn't, and missed 3. With a denser mesh (and a metal one layer thicker) or a wider sheet, the binding per atom of 12 clusters of four against free atoms moved by at most 0.09 eV (2%). Heaped less flat moved by at most 0.11 eV (10% of its mean size), but for one case whose new search missed the lowest heap, by 2.0 eV.", "doubts": ["Some of these results are doubtful; see the notes after them."], "energies_eV": {"heaped less flat, for the whole cluster (positive if flat is lower)": {"r²SCAN+rVV10": 1.01, "RPBE": 0.97, "PBEsol": 1.21}, "binding per atom, against lone adatoms": {"r²SCAN+rVV10": 0.67, "RPBE": 0.72, "PBEsol": 0.95}, "binding of the last atom, against a lone adatom": {"r²SCAN+rVV10": 1.09, "RPBE": 1.21, "PBEsol": 1.58}, "energy per atom over the bulk metal": {"r²SCAN+rVV10": 1.05, "RPBE": 0.96, "PBEsol": 1.15}, "binding per atom, against free atoms": {"r²SCAN+rVV10": 5.62, "RPBE": 5.02, "PBEsol": 6.62}, "binding against two clusters, of 4 and 2 atoms": {"r²SCAN+rVV10": 1.68, "RPBE": 1.45, "PBEsol": 1.86}, "binding against two clusters, of 3 and 3 atoms": {"r²SCAN+rVV10": 1.47, "RPBE": 1.47, "PBEsol": 1.84}}, "agreement_on_the_sign": {"heaped less flat, for the whole cluster (positive if flat is lower)": "all 3 methods agree", "binding per atom, against lone adatoms": "all 3 methods agree"}, "changes_of_form": ["The methods' values for the heaped cluster are of unlike magnetic states, whose atoms' moments sum to 8.4 μB in r²SCAN+rVV10, 1.2 μB in RPBE and 0.0 μB in PBEsol."], "structures_in_r²SCAN+rVV10": {"surface_cell_ang": [[10.84, 0.0], [5.42, 9.39]], "flat": {"shape": "planar", "raised_atoms": 0, "distances_between_neighbours_ang": [2.54, 2.54, 2.55, 2.56, 2.56, 2.57, 2.57, 2.57, 2.57], "each_atom's_nearest_in_the_slab_ang": ["Ir 2.52, Ir 2.53, Ir 2.66", "Ir 2.53, Ir 2.60, Ir 2.60", "Ir 2.53, Ir 2.60, Ir 2.60", "Ir 2.53, Ir 2.60, Ir 2.60", "Ir 2.53, Ir 2.53, Ir 2.68", "Ir 2.52, Ir 2.53, Ir 2.66"], "heights_over_the_clean_slab's_highest_atom_but_H_ang": [2.08, 2.06, 2.06, 2.06, 2.09, 2.08], "largest_move_of_a_slab_atom_but_H_ang": 0.11, "bader_charge_e": 0.9, "atoms'_Hirshfeld_moments_muB": [1.5, -0.8, -0.8, -0.8, -1.6, 1.5], "moment_of_the_cell_muB": -1.2, "work_function_eV": 4.37, "binding_within_the_cluster_lifted_off_and_frozen_eV": 15.32, "binding_of_that_frozen_cluster_to_the_slab_eV": 18.39, "distance_to_its_periodic_image_ang": 5.7, "atoms_from_its_middle_ang": ["Ru -2.57 1.48 0.01", "Ru 0.00 1.47 -0.01", "Ru -1.26 -0.73 -0.01", "Ru 1.27 -0.74 -0.01", "Ru 2.56 1.48 0.02", "Ru 0.00 -2.97 0.01"], "nearest_slab_atoms_ang": ["Ir -2.78 -0.03 -2.00", "Ir -1.42 -2.39 -2.00", "Ir 1.37 2.43 -2.00", "Ir 2.78 -0.03 -2.00", "Ir 1.42 -2.40 -2.01", "Ir -1.37 2.43 -2.01", "Ir 0.01 0.00 -2.08", "Ir 0.00 -4.72 -1.99", "Ir -4.09 2.36 -1.99", "Ir 4.09 2.36 -2.00"]}, "heaped": {"shape": "three-dimensional", "raised_atoms": 1, "distances_between_neighbours_ang": [2.44, 2.44, 2.52, 2.53, 2.53, 2.54, 2.56, 2.56, 2.58, 2.58], "each_atom's_nearest_in_the_slab_ang": ["Ir 2.49, Ir 2.71", "Ir 2.54, Ir 2.61, Ir 2.61", "Ir 2.54, Ir 2.61, Ir 2.61", "Ir 2.49, Ir 2.71", "Ir 2.55, Ir 2.55, Ir 2.66", "Ir 3.68"], "heights_over_the_clean_slab's_highest_atom_but_H_ang": [2.22, 2.1, 2.1, 2.22, 2.05, 3.55], "largest_move_of_a_slab_atom_but_H_ang": 0.09, "bader_charge_e": 0.94, "atoms'_Hirshfeld_moments_muB": [1.4, 1.1, 1.1, 1.4, 1.5, 1.9], "moment_of_the_cell_muB": 8.4, "work_function_eV": 4.42, "binding_within_the_cluster_lifted_off_and_frozen_eV": 17.17, "binding_of_that_frozen_cluster_to_the_slab_eV": 15.53, "distance_to_its_periodic_image_ang": 6.6, "atoms_from_its_middle_ang": ["Ru -1.60 -1.52 -0.15", "Ru 0.80 -1.92 -0.28", "Ru 2.06 0.26 -0.28", "Ru 0.52 2.15 -0.15", "Ru -1.78 1.03 -0.32", "Ru 0.00 0.00 1.17"], "nearest_slab_atoms_ang": ["Ir -0.56 1.92 -2.38", "Ir -1.94 -0.48 -2.38", "Ir 0.83 -0.48 -2.37", "Ir 2.17 -2.84 -2.29", "Ir 3.55 -0.46 -2.29", "Ir -0.58 -2.84 -2.28", "Ir 2.17 1.93 -2.28", "Ir -3.30 1.91 -2.32", "Ir -3.27 -2.81 -2.31", "Ir 0.80 4.24 -2.31"]}}, "lone_adatom": {"binding_against_the_free_atom_eV": {"r²SCAN+rVV10": 4.95, "RPBE": 4.3, "PBEsol": 5.67}, "in_r²SCAN+rVV10": {"each_atom's_nearest_in_the_slab_ang": ["Ir 2.47, Ir 2.47, Ir 2.47"], "heights_over_the_clean_slab's_highest_atom_but_H_ang": [1.89], "largest_move_of_a_slab_atom_but_H_ang": 0.1, "bader_charge_e": 0.34, "atoms'_Hirshfeld_moments_muB": [2.3], "moment_of_the_cell_muB": 3.0, "work_function_eV": 4.84}}, "free_atom's_unpaired_electrons": {"r²SCAN+rVV10": 4.0, "RPBE": 4.0, "PBEsol": 4.0}, "bulk_metal_cohesive_energy_eV": {"r²SCAN+rVV10": 6.67, "RPBE": 5.98, "PBEsol": 7.77}, "clean_slab_in_r²SCAN+rVV10": {"work_function_eV": 5.57}, "other_runs": "Those of the lone adatom, the clean slab and the other references are in this pair's record of two atoms, and each smaller cluster's in its own.", "notes_on_the_results": {"doubts": ["The program questioned the state or energy of the flat cluster in r²SCAN+rVV10 (unconfirmed_state) and the flat cluster in RPBE (unconfirmed_state)."]}, "run_times": ["search for a cluster's structures on the learned potential PET-MAD-S v1.6.0 (70 atoms): 445 s on 8 vCPUs (Intel Xeon).", "search for a cluster's structures on the learned potential PET-OMat-S v1.0.0 (70 atoms): 344 s on 8 vCPUs (AMD EPYC).", "r²SCAN+rVV10 points of a first look at a cluster (first steps chosen on PET-MAD-S v1.6.0, corrected to them), in the DFT code, 9 runs (70 atoms): 251 to 1,172 s each on 8 vCPUs (AMD EPYC, Intel Xeon).", "r²SCAN+rVV10 points of a first look at a cluster (first steps chosen on PET-OMat-S v1.0.0, corrected to them), in the DFT code, 10 runs (70 atoms): 204 to 607 s each on 8 vCPUs (AMD EPYC, Intel Xeon).", "r²SCAN+rVV10 points that relax a cluster (first steps chosen on PET-MAD-S v1.6.0, corrected to them), in the DFT code (70 atoms): 193 s on 8 vCPUs (Intel Xeon).", "r²SCAN+rVV10 points that relax a cluster (first steps chosen on PET-OMat-S v1.0.0, corrected to them), in the DFT code, 2 runs (70 atoms): 240 to 801 s each on 8 vCPUs (AMD EPYC, Intel Xeon).", "r²SCAN+rVV10 points that relax a cluster, with the search for lower states (first steps chosen on PET-MAD-S v1.6.0, corrected to them), in the DFT code, 2 runs (70 atoms): 6,533 to 6,693 s each on 16 vCPUs (AMD EPYC, Intel Xeon).", "r²SCAN+rVV10 points that relax a cluster, with the search for lower states, in the DFT code (70 atoms): 1,602 s on 16 vCPUs (AMD EPYC).", "r²SCAN+rVV10 points that relax a cluster, with the search for lower states (first steps chosen on PET-OMat-S v1.0.0, corrected to them), in the DFT code, 2 runs (70 atoms): 3,114 to 4,791 s each on 16 vCPUs (AMD EPYC, Intel Xeon).", "RPBE points that relax a cluster, with the search for lower states (first steps chosen on PET-MAD-S v1.6.0, corrected to them), in the DFT code (70 atoms): 2,122 s on 16 vCPUs (AMD EPYC).", "PBEsol points that relax a cluster, with the search for lower states (first steps chosen on PET-MAD-S v1.6.0, corrected to them), in the DFT code (70 atoms): 528 s on 16 vCPUs (AMD EPYC).", "r²SCAN+rVV10 single points of a cluster lifted off its slab, with the search for lower states, in the DFT code, 2 runs (6 atoms): 903 to 1,148 s each on 8 vCPUs (Intel Xeon).", "RPBE points that relax a cluster, with the search for lower states (first steps chosen on PET-OMat-S v1.0.0, corrected to them), in the DFT code (70 atoms): 1,951 s on 16 vCPUs (Intel Xeon).", "PBEsol points that relax a cluster, with the search for lower states (first steps chosen on PET-OMat-S v1.0.0, corrected to them), in the DFT code (70 atoms): 1,865 s on 16 vCPUs (Intel Xeon)."]}